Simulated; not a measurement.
{"formula": "Hf4SnTe5", "space_group": "C2/m", "property": "orbital make-up of the electronic states", "method": {"name": "r²SCAN+rVV10, with Löwdin's projections of the states", "program": "our DFT code", "known_error": "In our tests on 61 crystals, our DFT code and VASP agreed within 0.05 eV on a centre and 1 point on a share nine times in ten, but another choice of orbitals often changes a share by 10 to 60% of itself, and typically moves a centre by 0.1 eV, or by 0.3 for an early metal's d and 0.7 for a metal's p."}, "notes": ["Our DFT code projects the states on free atoms' orbitals, made orthogonal by Löwdin's method, and our own script averages over energy, so counts and shares are approximate.", "A shell's centre is the mean energy of the middle 80% of its filled states, over all its element's atoms, and its marks are the means around their 10% and 90% points. Its count includes its share of the bonds, so a formally empty shell has one too.", "Energies are from the Fermi level, and states are counted down to −17 eV. A shell may have gaps between its marks, so its centre is a mean and needn't be a level. Weight in a distant band can pull a mark far out, and the centre too.", "Densities of states are of both spins, and are converged to about 5%, except beside narrow peaks and in dips. Those at the Fermi level are averaged over about 0.1 eV, so beside a steep edge they take in its tail.", "The rest of the states lies in shells that aren't named, such as most elements' outer s, or in no orbital, as between the atoms. Most metals' empty p shells aren't projected on, so their neighbours' counts and shares take in part of that weight.", "These states are calculated without spin–orbit coupling, which would split Hf 5d, Sn 5p and Te 5p."], "values": {"filled_shells": {"Hf 5d": {"electrons_per_atom": 3.0, "centre_eV": -3.2, "lower_mark_eV": null, "upper_mark_eV": -0.7}, "Sn 5s": {"electrons_per_atom": 1.3, "centre_eV": -8.54, "lower_mark_eV": -9.1, "upper_mark_eV": -5.9}, "Sn 5p": {"electrons_per_atom": 3.2, "centre_eV": -3.09, "lower_mark_eV": -5.5, "upper_mark_eV": -1.6}, "Te 5s": {"electrons_per_atom": 1.7, "centre_eV": -11.88, "lower_mark_eV": -12.7, "upper_mark_eV": -9.0}, "Te 5p": {"electrons_per_atom": 4.4, "centre_eV": -3.47, "lower_mark_eV": -5.3, "upper_mark_eV": -1.7}}, "states_at_the_fermi_level_per_eV_per_atom": 0.38, "mean_states_per_eV_per_atom_in_ranges_from_the_fermi_level": {"−1.5 to 0 eV": 0.25, "−0.3 to 0 eV": 0.35, "0 to 0.3 eV": 0.41, "0 to 1.5 eV": 0.68}, "shares_at_the_fermi_level_percent": {"Hf 5d": 75, "Te 5p": 16, "Sn 5p": 2, "Te 5s": 1, "the rest": 5}, "states_at_the_fermi_level_per_eV_per_atom_of_its_element": {"Hf 5d": 0.71, "Sn 5s": 0.006, "Sn 5p": 0.09, "Te 5s": 0.005, "Te 5p": 0.13}}, "structure": {"cell": {"a": 17.508, "b": 3.993, "c": 8.198, "beta": 101.69}, "sites": [["Hf", "4i", 0.1663, 0, 0.0773], ["Hf", "4i", 0.5036, 0, 0.2439], ["Sn", "2a", 0, 0, 0], ["Te", "2c", 0, 0, 0.5], ["Te", "4i", 0.3325, 0, 0.1836], ["Te", "4i", 0.3314, 0, 0.6673]], "relaxed_in": "r²SCAN+rVV10", "starting_structure": "a guess, made by putting other elements into a known structure and scaling its cell"}, "ground_state": {"method": "r²SCAN+rVV10", "program": "our DFT code", "energy_above_hull_meV_per_atom": 113, "magnetic_order": "none"}, "notes_on_the_results": {"notes": ["Part of Hf 5d lies far down, among the s bands, which pull its lower mark down to −8.2 eV, so that isn't given as a value.", "Within 1.5 eV of the Fermi level the density of states, per eV and atom and averaged over about 0.1 eV, is highest (1.08) at the upper end of that range. Within 1.5 eV of the Fermi level it is lowest (0.14) at −0.85 eV."]}, "run_times": {"this_property": ["Our DFT code, r²SCAN+rVV10 single point with density of states (10 atoms, 405 k-points, 2,312-point k-mesh for the density of states): 3.0 min on 16 vCPUs (Intel Xeon)."]}}